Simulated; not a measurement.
{"formula": "BaPo(BO3)2", "space_group": "R-3", "property": "band gap", "method": {"name": "HSE06, without phonons or spin–orbit coupling, but for the values that name the coupling", "program": "dft", "known_error": "We have no test against measurement on compounds of Po or At, and in our tests on 56 of Tl, Pb or Bi, HSE06 without spin–orbit coupling missed the measured gap by 0.5 eV on average, and was usually too wide."}, "notes": ["The change that spin–orbit coupling makes to the gap is from HSE06 made self-consistent with it.", "In our tests on 16 gaps under 4 eV, HSE06 with the coupling was 0.2 eV narrower than measured on average, and it can be 1 eV narrower in an ionic crystal.", "Coordinates of k are in the reciprocal axes of the conventional cell.", "The remaining notes are on the crystal's structure and ground state.", "Nearly all the compounds of Po from which the hull is built are copies of like elements' compounds, so a missing competing phase is likelier than usual."], "values": {"band_gap_eV": 4.72, "gap_type": "direct", "valence_top_at": "zone-boundary point k = (0.5, 0, 0.5)", "conduction_bottom_at": "zone-boundary point k = (0.5, 0, 0.5)", "least_direct_gap_eV": 4.72, "band_gap_with_spin_orbit_eV": 3.82, "least_direct_gap_with_spin_orbit_eV": 3.82}, "structure": {"cell": {"a": 5.2, "c": 18.345}, "sites": [["Ba", "3a", 0, 0, 0], ["B", "6c", 0, 0, 0.2374], ["Po", "3b", 0, 0, 0.5], ["O", "18f", 0.0468, 0.2852, 0.24]], "relaxed_in": "r²SCAN", "starting_structure": "a guess, made by putting other elements into another crystal's structure, with its cell estimated from like compounds, by learned potentials and a fit to DFT's volumes"}, "ground_state": {"method": "r²SCAN", "program": "dft", "energy_above_hull_meV_per_atom": 20, "band_gap_eV": 3.94, "band_gap_with_spin_orbit_eV": 3.1, "magnetic_order": "none"}, "run_times": {"this_property": ["HSE06 single point with band energies, 2 runs (10 atoms): 6 s (25 k-points, bands at 2 k-points) and 21 s (36 k-points, bands at 4 k-points) on 16 vCPUs.", "HSE06+SOC single point with band energies (10 atoms, 25 k-points, bands at 2 k-points): 92 s on 16 vCPUs (AMD EPYC).", "Together these used 32 vCPU-minutes."]}}